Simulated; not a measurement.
{"property": "energy of slip along a plane", "host": "TiAl", "host_structure": "L1₀", "slip": "slip by 1/6[1 1 -2] on (1 1 1)", "condition": "+3% of normal strain", "series": ["The slip by 1/6[1 1 -2] on (1 1 1) in L1₀ TiAl, by normal strain"], "definition": "It's the generalised stacking-fault energy: the excess over the perfect crystal, for each unit of area, as the crystal above a plane slips on that below. Its highest value is the unstable fault energy, and isn't a dislocation's Peierls barrier. On the straight path the atoms and the cell relax only along the normal. No atom relaxes along the vector, and the plane keeps its smallest cell, so a lower route may exist. The strain lies along the normal, with the plane's lattice held. Every functional's energy is at r²SCAN's constant normal stress, and counts the work done against that, which is most of the strain's effect, so their agreement on it says little.", "method": "r²SCAN, with plane waves and PAW, in a leaning periodic cell of 18 atoms with no vacuum, and one slip plane in its 21 Å. The learned potential PET-MAD mapped 77 shifts, up to 0.6 Å to either side of the straight path, in the unstrained neutral crystal. It found no route over 4% lower, and r²SCAN's top fell by under 2% when it was shaken and freed sideways. The plane waves faded out smoothly about a cutoff of 360 eV, with Gaussian smearing of 0.2 eV, and energies are taken to zero width. It was relaxed on 12×7×2 k-points, and its energy is on 20×11×2. The DFT code's search for lower electronic states ran on each final structure, and included magnetic ones. PBEsol, RPBE and LDA repeated the highest points and the end as single points on r²SCAN's structures, at 330, 330 and 330 eV. The structures were scaled by 0.994 for PBEsol, 1.012 for RPBE and 0.984 for LDA, which brings the pure host to that functional's own volume. There is no spin–orbit coupling, and no vibration or temperature. Neighbours are listed out to 3.43 Å, or to 1.22 times the nearest one's distance if that is more.", "known_errors": "The energy of slip hasn't been checked against measurements. Cells half as long again moved six curves' tops by 0.3% on average. A search on a wider grid, with about four times the points, found no lower unbroken path for any of 20 curves drawn at random. The effect of strain or of carriers hasn't been checked against measurements.", "geometry_r2SCAN": {"vector_in_the_printed_cells_ang": [0.0, -1.647, 0.0], "its_length_ang": 1.647, "gap_between_the_atomic_planes_ang": 2.382}, "straight_path": {"highest_energy_mJ_per_m2": {"r2SCAN": 296, "PBEsol": 274, "RPBE": 250, "LDA": 284}, "agreement": "The methods agree on the sign. They span 46, or 17% of their mean size.", "its_share_of_the_vector": 0.68, "steepest_slope_r2SCAN_GPa": 4.15, "curve_r2SCAN": {"share_of_the_vector": [0.1, 0.2, 0.3, 0.4, 0.5, 0.6, 0.68, 0.7, 0.8, 0.9, 1.0], "energy_mJ_per_m2": [21.3, 78.2, 146, 209, 259, 289, 296, 296, 278, 243, 211], "restoring_stress_GPa": [2.61, 3.98, 4.09, 3.5, 2.49, 1.15, -0.06, -0.36, -1.76, -2.4, -1.4], "expansion_along_the_normal_ang": [0.02, 0.04, 0.07, 0.1, 0.11, 0.12, 0.1, 0.1, 0.08, 0.04, 0.02], "shortest_distance_across_the_plane_ang": ["Ti–Al 2.87", "Al–Ti 2.86", "Ti–Al 2.86", "Ti–Al 2.87", "Al–Ti 2.88", "Al–Ti 2.89", "Al–Ti 2.89", "Al–Ti 2.89", "Ti–Al 2.89", "Ti–Al 2.89", "Ti–Al 2.90"]}, "at_the_highest_point_r2SCAN": {"on_the_coarser_mesh_mJ_per_m2": 304, "nearest_inequivalent_atoms": [{"element": "Ti", "height_ang": -3.61, "neighbours_ang": "2 Ti at 2.812, 1 Ti at 2.841, 4 Al at 2.843, 2 Al at 2.876, 2 Al at 2.882, 1 Ti at 2.917", "bader_charge_e": 0.75}, {"element": "Al", "height_ang": -3.56, "neighbours_ang": "1 Al at 2.802, 2 Al at 2.812, 4 Ti at 2.843, 1 Al at 2.896, 2 Ti at 2.903, 2 Ti at 2.915", "bader_charge_e": -0.68}, {"element": "Al", "height_ang": -1.26, "neighbours_ang": "1 Al at 2.802, 2 Al at 2.812, 4 Ti at 2.844, 2 Ti at 2.876, 2 Ti at 2.890, 1 Al at 3.417", "bader_charge_e": -0.84}, {"element": "Ti", "height_ang": -1.17, "neighbours_ang": "2 Ti at 2.812, 4 Al at 2.844, 2 Al at 2.890, 2 Al at 2.903, 1 Ti at 2.917, 1 Ti at 3.289", "bader_charge_e": 0.78}, {"element": "Ti", "height_ang": 1.26, "neighbours_ang": "2 Ti at 2.812, 4 Al at 2.844, 2 Al at 2.890, 2 Al at 2.903, 1 Ti at 2.917, 1 Ti at 3.289", "bader_charge_e": 0.78}, {"element": "Ti", "height_ang": 3.7, "neighbours_ang": "2 Ti at 2.812, 1 Ti at 2.841, 4 Al at 2.843, 2 Al at 2.876, 2 Al at 2.882, 1 Ti at 2.917", "bader_charge_e": 0.75}], "cell_ang": [[2.812, 0.0, 0.0], [0.0, 4.941, 0.0], [0.0, -0.704, 21.539]], "atoms_ang": ["Ti 0.000 3.340 1.131", "Al 1.406 0.870 1.135", "Ti 0.000 1.739 3.522", "Al 1.406 4.210 3.508", "Ti 0.000 0.139 5.868", "Al 1.406 2.609 5.922", "Ti 0.000 3.479 8.308", "Al 1.406 1.008 8.222", "Ti 0.000 0.758 10.734", "Al 1.406 3.229 10.820", "Ti 0.000 4.098 13.173", "Al 1.406 1.628 13.120", "Ti 0.000 2.498 15.520", "Al 1.406 0.027 15.534", "Ti 0.000 0.897 17.911", "Al 1.406 3.367 17.907", "Ti 0.000 4.237 20.290", "Al 1.406 1.767 20.290"]}}, "straight_path's_end": "It still bears a restoring stress of −1.4 GPa in r²SCAN, so it isn't at a minimum, and its energy would fall if it relaxed along the vector.", "energy_at_the_straight_path's_end_mJ_per_m2": {"r2SCAN": 211, "PBEsol": 181, "RPBE": 181, "LDA": 186}, "perfect_crystal_r2SCAN": {"space_group": "P4/mmm (123)", "unstrained_cell_to_which_the_indices_refer": {"a_ang": 3.977, "b_ang": 3.977, "c_ang": 4.062, "alpha": 90.0, "beta": 90.0, "gamma": 90.0}, "bulk_modulus_at_fixed_shape_and_sites_GPa": 121, "stress_xx_yy_zz_GPa_tension_positive": [1.8, 0.8, 7.2], "atoms": [{"element": "Ti", "neighbours_ang": "2 Ti at 2.812, 4 Al at 2.843, 2 Ti at 2.870, 4 Al at 2.899", "bader_charge_e": 0.76}, {"element": "Al", "neighbours_ang": "2 Al at 2.812, 4 Ti at 2.843, 2 Al at 2.870, 4 Ti at 2.899", "bader_charge_e": -0.76}]}, "notes_on_the_results": {"doubts": ["For 11 of the structures r²SCAN's search found a state with moments on most atoms of an element, of up to 0.7 μB, and up to 1.7 meV an atom lower. The host isn't a magnet, so that was taken as the functional's error, and the state without spin is given."]}, "run_times": ["r²SCAN relaxation of the perfect crystal, in the DFT code (2 atoms): 26 s on 8 vCPUs (AMD EPYC).", "a search of paths of slip on the learned potential PET-MAD (12 atoms): 27 s on 16 vCPUs (AMD EPYC).", "r²SCAN single points of the perfect crystal, in the DFT code (18 atoms): 658 s on 8 vCPUs (AMD EPYC).", "r²SCAN relaxations and single points along a slip, in the DFT code, 3 runs (18 atoms): 1,184 to 6,051 s each on 16 vCPUs (AMD EPYC, Intel Xeon 6975P-C).", "PBEsol search for the perfect crystal's volume, in the DFT code (2 atoms): 9 s on 8 vCPUs (AMD EPYC).", "PBEsol single points on r²SCAN's structures, in the DFT code (18 atoms): 64 s on 16 vCPUs (AMD EPYC).", "RPBE search for the perfect crystal's volume, in the DFT code (2 atoms): 12 s on 8 vCPUs (AMD EPYC).", "RPBE single points on r²SCAN's structures, in the DFT code (18 atoms): 89 s on 16 vCPUs (AMD EPYC).", "LDA search for the perfect crystal's volume, in the DFT code (2 atoms): 6 s on 8 vCPUs (AMD EPYC).", "LDA single points on r²SCAN's structures, in the DFT code (18 atoms): 58 s on 16 vCPUs (AMD EPYC)."]}